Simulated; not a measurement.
{"film": "amorphous In–Zn oxide (In:Zn = 1:3)", "defect": "one H in an oxygen vacancy", "series": "Single H atoms in oxygen vacancies in amorphous In–Zn oxide (In:Zn = 1:3), from site to site", "method": "Plane-wave PAW DFT in our DFT code, at the one k-point (¼, ¼, ¼) and at the film's own fixed lattice. r²SCAN found the structures, with the middle of a smooth cutoff at 330 eV in the searches and then at 540 eV. HSE06, DD-PBE0 and HISS are single points at those structures, at 510 eV. DD-PBE0 has 1/ε∞ = 0.252 of exact exchange, by the film's calculated ε∞, and HISS is a double range-separated hybrid. An even number of electrons was relaxed without spin, and then tested for a lower magnetic state in r²SCAN, but in the hybrids only at saddles with a narrow gap. \"HSE06, relaxed\" is no single point, but has each structure converged again in HSE06. At each charge DFT relaxed starting structures about the site, and for a full shell that stayed there a learned potential proposed more. The lowest form at the site was taken, which needn't be the lowest in the cell. Where hops were searched, it then settled, step by step, into any lower minimum that it reaches with its electrons kept, either over less than 0.2 eV or, if that minimum is no hop away, by a way no higher than its lowest hop. Values are for the settled form unless they say otherwise. Only forms with the H on metal were searched, and a hydroxyl beside trapped electrons may lie lower. Further electrons count as the defect's if a metal within 4.2 Å of the H has a good share of them, so their trap may be a new bond beside it. Some starts at −1 moved metals or an O by 1 to 3 Å to make room for one, and how fast such a form arises is unknown. The learned potential followed up only the first round of those starts, and only where that gave a new or lower form. A hop moves an O or H by over 1.5 Å to another site, or changes what an H is bonded to. It keeps any trapped electrons at every minimum and saddle on its way, and in r²SCAN has a barrier back of at least 0.15 eV. Its barrier is r²SCAN's highest saddle over the start, with no zero-point energy or correction for images. Where it has several, those within 0.1 eV of that one were tested too, and some lower ones, as where its prefactor is large. Its rate adds the waiting time over any of them that lengthens the wait by a quarter or more in some method. An untested one may still be the slowest. A rate is along that one way, and counts no time in any minimum but the start. A hop's end may fall further. A single hop may be undone, so these aren't the activation energies of diffusion. Climbing-image nudged elastic bands (NEBs) ran towards the likeliest neighbouring minima. A saddle was sought at each hump, and any that converged was relaxed down both sides, until saddles, or NEBs with no hump, joined the two ends, or a few rounds had run. The lowest hops found are given, with each sort of end in turn. Rates are from harmonic transition-state theory with quantum modes and no thermal expansion, times Skodje and Truhlar's tunnelling factor for a parabolic barrier. A prefactor is one saddle's rate divided by exp(−barrier/kT), so it includes the zero-point energy, which the barrier leaves out. Every method's rate has r²SCAN's prefactor, in which any other mode within 15 cm⁻¹ of zero counts as 15. The modes are the whole cell's, at the lower cutoff. Structures and charges are r²SCAN's. In, Ga and Zn count as bonded to O within 2.65, 2.35 and 2.5 Å, and to H within 2.45, 2.2 and 2.25. A bond to O is broken or made if it passes that by 0.15 Å on both sides. Coordinates are in Å from the O, the vacant site, the H or the middle of two H.", "film's_making": "The film is modelled by 7 cubic, periodic and stoichiometric cells of 153 atoms, with no surface and no hydrogen of their own. A learned potential cooled each from a melt, at 30 K/ps from 1,900 to 700 K, at no pressure. Most compositions were cooled more slowly, but those like this one then tend to crystallise. 3 more of this film's cells were dropped for beginning to crystallise. r²SCAN relaxed the cells to zero pressure, though a cube keeps a shear stress of about 1 GPa, and aged them: it put a vacancy (neutral, and +2) or a proton at each O, or a hydride beside each metal atom, relaxed, undid that and relaxed again, and kept any form that was over 0.04 eV lower with no O–O or metal–metal bond. A wider search can still find lower ones. A sputtered or ALD film isn't made so, and its structure may differ.", "known_errors": "At 34 sites r²SCAN's search was repeated with twice the effort and another seed. Of their 50 lowest barriers, 37 stayed within 0.05 eV. The rest moved by a median of 24%, and three several-fold, mostly as the defect began in another form. At the full cutoff and with opposite finite differences, 12 hops' r²SCAN prefactors moved by 0.08 of a decade (root mean square; 20%), but the harmonic approximation itself wasn't tested. Converged again in cells eight times as large, in r²SCAN at the lower cutoff, 61 barriers moved by 0.10 eV (root mean square; 12% of their mean), and most where the defect rearranges the film widely. Nine more had saddles whose filled level lay over r²SCAN's conduction edge or within 0.3 eV of it, and at least four of those ionised. Even with their electrons kept at the defect, the nine fell by 25% on average (17% in HSE06 at those structures), and two by over 75%. At the same structures, 31 r²SCAN barriers differed in VASP by 0.05 eV (root mean square; 6%). Against the RPA at the same structures, 36 barriers of defects with H were on average 12% lower in r²SCAN, and 7 to 8% in HSE06 and DD-PBE0, while HISS's scattered by 12%. For 24 of bare vacancies, the root mean square difference was 5% in HSE06 and DD-PBE0, 10% in r²SCAN and 14% in HISS.", "lab_check": "We found no measured barrier or rate that is known to be this defect's, so these values are unchecked. Models of films' anneals and transistors' drift that were built on like calculations have missed their tests against measurements.", "cell": {"atoms": "In18 Zn54 O81", "side_Å": 12.27, "film's_density_g/cm³": 6.03}, "site": "cell 2, site 113 (In2Zn2), an O that was chosen at random, apart from its cell's others", "charges": [{"charge": "+1", "start": {"vacant_O_site_in_the_perfect_film": {"its_metals_(and_how_many_O_each_has)": "Zn at 1.94 Å (4 O), In at 2.11 Å (5 O), Zn at 2.15 Å (5 O), In at 2.18 Å (6 O)", "Bader_charge_e": -1.28, "electron's_potential_energy_over_the_mean_at_O_eV": 0.14}, "hydrogen_is": "H on metal", "hydrogen": [{"nearest_O_Å": 2.663, "its_metals": "Zn at 1.69 Å (3 O), In at 1.87 Å (4 O)", "Bader_charge_e": -0.46}]}, "search": "36 relaxations at neighbouring places, 27 NEBs and 31 saddles", "ionising": "It can give electrons to the conduction band, as it becomes a hydroxyl. In r²SCAN the lowest such way found has its top 2.26 eV over the start. That is only an upper bound, and has no rate, since the band lies well over its true edge at this k-point.", "hops": [{"hop": "from H on metal to a hydroxyl", "saddles_on_the_way": 1, "H_moves_Å": [2.12], "film's_change": {"furthest_move": "Zn by 0.52 Å", "move_over_0.5_Å": "1 Zn", "bonds_broken": "2 Zn–O"}, "saddle": {"its_unstable_mode_moves_most": "H", "hydrogen": [{"nearest_O_Å": 1.443, "next_O_Å": 2.55, "between_those_O_Å": 2.74, "nearest_O's_metals": "Zn at 2.02 Å (4 O), Zn at 2.16 Å (4 O), In at 2.23 Å (5 O), Zn at 2.42 Å (5 O)", "its_metals": "Zn at 1.88 Å (3 O), In at 2.10 Å (4 O), In at 2.44 Å (5 O)", "Bader_charge_e": -0.06}], "atoms_within_3.5_Å_of_the_moving_H_xyz": "H 0.00 0.00 0.00; O 1.24 0.62 0.38; Zn -0.52 -1.17 -1.38; In -1.86 -0.05 0.98; Zn 1.80 -1.45 0.19; In 0.21 2.36 -0.58; O 1.48 -1.03 -1.80; O -0.48 0.13 2.59; O -1.45 2.16 0.75; Zn 2.50 0.63 -1.20; O 0.59 -2.70 0.93; Zn 1.55 0.28 2.76; O -0.86 -0.34 -3.15; O 1.49 1.98 -2.25; O -1.13 -3.04 -1.16; Zn -0.44 2.21 2.66", "imaginary_wavenumber_cm⁻¹": 1283}, "end": {"hydrogen_is": "a hydroxyl", "hydrogen": [{"nearest_O_Å": 0.974, "next_O_Å": 2.11, "between_those_O_Å": 2.86, "nearest_O's_metals": "Zn at 2.03 Å (4 O), In at 2.22 Å (5 O), Zn at 2.43 Å (5 O)", "Bader_charge_e": 0.56}], "trapped_electrons": {"of_the_highest_filled_level": "In with 4 O has 17% (and gains 0.62 e), Zn with 3 O has 17% (and gains 0.36 e)", "closest_of_those_metals": "In–Zn at 2.74 Å, against 3.52 in the perfect film"}}, "end_over_the_start_eV": {"r²SCAN": 0.25, "HSE06": 0.08, "DD-PBE0": 0.09, "HISS": 0.15, "HSE06, relaxed": 0.1}, "barrier_eV": {"r²SCAN": 1.05, "HSE06": 1.05, "DD-PBE0": 1.06, "HISS": 1.24, "HSE06, relaxed": 1.05}, "barrier's_range_across_methods": {"eV": 0.19, "percent_of_their_mean": 17}, "zero-point_change_eV": -0.05, "rates": {"100 °C": {"prefactor_THz": 120.0, "log10_of_the_rate_per_second": {"r²SCAN": -0.1, "HSE06": -0.1, "DD-PBE0": -0.3, "HISS": -2.6, "HSE06, relaxed": -0.1}, "range_in_decades": 2.5, "H's_rate_over_D's": 3.9}, "250 °C": {"prefactor_THz": 41.0, "log10_of_the_rate_per_second": {"r²SCAN": 3.5, "HSE06": 3.5, "DD-PBE0": 3.4, "HISS": 1.7, "HSE06, relaxed": 3.5}, "range_in_decades": 1.8, "H's_rate_over_D's": 2.2}, "400 °C": {"prefactor_THz": 28.0, "log10_of_the_rate_per_second": {"r²SCAN": 5.6, "HSE06": 5.6, "DD-PBE0": 5.5, "HISS": 4.2, "HSE06, relaxed": 5.6}, "range_in_decades": 1.4, "H's_rate_over_D's": 1.8}}}, {"hop": "from H on metal to a hydroxyl", "saddles_on_the_way": 1, "H_moves_Å": [2.72], "film's_change": {"furthest_move": "Zn by 0.34 Å"}, "saddle": {"its_unstable_mode_moves_most": "H", "hydrogen": [{"nearest_O_Å": 1.456, "its_metals": "Zn at 1.89 Å (3 O), In at 2.10 Å (4 O)", "Bader_charge_e": -0.03}], "atoms_within_3.5_Å_of_the_moving_H_xyz": "H 0.00 0.00 0.00; O 0.98 -1.01 0.39; Zn -0.14 0.30 -1.86; In -1.44 1.42 0.56; Zn 2.21 0.35 -0.25; O -0.76 -1.59 -1.64; Zn -2.05 -1.71 -0.07; O -0.02 1.70 2.15; O -2.97 -0.06 0.02; O 1.86 0.62 -2.28; O 1.91 2.36 -0.04; In 0.95 -2.71 -1.01; Zn 1.55 -1.81 2.07", "imaginary_wavenumber_cm⁻¹": 1274}, "end": {"hydrogen_is": "a hydroxyl", "hydrogen": [{"nearest_O_Å": 0.97, "next_O_Å": 2.52, "between_those_O_Å": 2.76, "nearest_O's_metals": "Zn at 1.97 Å (4 O), Zn at 1.98 Å (4 O), In at 2.30 Å (5 O)", "Bader_charge_e": 0.56}], "trapped_electrons": {"of_the_highest_filled_level": "Zn with 3 O has 17% (and gains 0.42 e), In with 4 O has 16% (and gains 0.57 e)", "closest_of_those_metals": "Zn–In at 2.79 Å, against 3.52 in the perfect film"}}, "end_over_the_start_eV": {"r²SCAN": 0.13, "HSE06": 0.04, "DD-PBE0": 0.06, "HISS": 0.27, "HSE06, relaxed": 0.07}, "barrier_eV": {"r²SCAN": 1.15, "HSE06": 1.18, "DD-PBE0": 1.2, "HISS": 1.42, "HSE06, relaxed": 1.22}, "barrier's_range_across_methods": {"eV": 0.27, "percent_of_their_mean": 22}, "zero-point_change_eV": -0.07, "rates": {"100 °C": {"prefactor_THz": 180.0, "log10_of_the_rate_per_second": {"r²SCAN": -1.3, "HSE06": -1.7, "DD-PBE0": -1.9, "HISS": -4.9, "HSE06, relaxed": -2.2}, "range_in_decades": 3.6, "H's_rate_over_D's": 4.0}, "250 °C": {"prefactor_THz": 58.0, "log10_of_the_rate_per_second": {"r²SCAN": 2.7, "HSE06": 2.4, "DD-PBE0": 2.2, "HISS": 0.1, "HSE06, relaxed": 2.0}, "range_in_decades": 2.6, "H's_rate_over_D's": 2.2}, "400 °C": {"prefactor_THz": 38.0, "log10_of_the_rate_per_second": {"r²SCAN": 5.0, "HSE06": 4.7, "DD-PBE0": 4.6, "HISS": 3.0, "HSE06, relaxed": 4.5}, "range_in_decades": 2.0, "H's_rate_over_D's": 1.8}}}, {"hop": "H moves among the metals", "saddles_on_the_way": 2, "H_moves_Å": [3.05], "film's_change": {"furthest_move": "O by 2.29 Å", "move_over_0.5_Å": "3 O and 1 Zn", "bonds_broken": "1 In–O and 4 Zn–O", "bonds_made": "2 In–O and 2 Zn–O"}, "saddle": {"its_unstable_mode_moves_most": "H", "hydrogen": [{"nearest_O_Å": 2.12, "its_metals": "In at 1.83 Å (4 O), Zn at 1.83 Å (3 O)", "Bader_charge_e": -0.37}], "atoms_within_3.5_Å_of_the_moving_H_xyz": "H 0.00 0.00 0.00; In 0.32 -0.71 1.65; Zn -0.34 1.79 -0.15; O -1.69 -0.07 -1.28; O 1.14 1.43 1.43; Zn -0.25 -0.71 -2.37; O 1.63 -0.49 -1.85; O -0.93 -2.34 0.96; In 2.50 1.18 -0.25; Zn -2.45 -1.50 -0.25; O 1.07 2.34 -1.42; O -1.33 -0.43 2.89; Zn 1.96 -2.24 -1.22; Zn -2.63 1.52 -1.67", "imaginary_wavenumber_cm⁻¹": 268}, "end": {"hydrogen_is": "H on metal", "hydrogen": [{"nearest_O_Å": 2.44, "its_metals": "Zn at 1.59 Å (3 O), In at 2.30 Å (5 O), In at 2.40 Å (5 O)", "Bader_charge_e": -0.42}]}, "end_over_the_start_eV": {"r²SCAN": 0.82, "HSE06": 0.9, "DD-PBE0": 0.9, "HISS": 0.99, "HSE06, relaxed": 0.93}, "barrier_eV": {"r²SCAN": 1.62, "HSE06": 1.7, "DD-PBE0": 1.7, "HISS": 1.91, "HSE06, relaxed": 1.73}, "barrier's_range_across_methods": {"eV": 0.29, "percent_of_their_mean": 17}, "zero-point_change_eV": -0.05, "rates": {"100 °C": {"prefactor_THz": 41.0, "log10_of_the_rate_per_second": {"r²SCAN": -8.3, "HSE06": -9.3, "DD-PBE0": -9.4, "HISS": -12.2, "HSE06, relaxed": -9.8}, "range_in_decades": 3.9, "H's_rate_over_D's": 1.2}, "250 °C": {"prefactor_THz": 33.0, "log10_of_the_rate_per_second": {"r²SCAN": -2.1, "HSE06": -2.8, "DD-PBE0": -2.9, "HISS": -4.9, "HSE06, relaxed": -3.2}, "range_in_decades": 2.8, "H's_rate_over_D's": 1.2}, "400 °C": {"prefactor_THz": 31.0, "log10_of_the_rate_per_second": {"r²SCAN": 1.4, "HSE06": 0.8, "DD-PBE0": 0.7, "HISS": -0.8, "HSE06, relaxed": 0.5}, "range_in_decades": 2.2, "H's_rate_over_D's": 1.2}}}]}], "note_on_the_runs": "A run of rough relaxations has up to four, with the time of all and the steps of the longest.", "run_times": ["rough r²SCAN relaxations of a search, in our DFT code, 9 runs (153 atoms): 293 to 598 s each on 8 vCPUs (AMD EPYC).", "rough r²SCAN bands, with their saddles and descents, in our DFT code, 27 runs (153 atoms): 92 to 2,336 s each on 8 vCPUs (AMD EPYC, Intel Xeon).", "r²SCAN saddle search and single point, in our DFT code, 4 runs (153 atoms): 239 to 393 s each on 8 vCPUs (AMD EPYC, Intel Xeon).", "single points in HSE06, DD-PBE0, HISS, with the search for lower states, in our DFT code, 6 runs (153 atoms): 33 to 39 s each on one H200.", "HSE06 saddle search and single point, in our DFT code, 3 runs (153 atoms): 22 to 38 s each on one H200.", "r²SCAN relaxation and single point, in our DFT code, 3 runs (153 atoms): 171 to 251 s each on 8 vCPUs (AMD EPYC).", "HSE06 relaxation and single point, in our DFT code, 3 runs (153 atoms): 19 to 34 s each on one H200.", "the whole cell's rough r²SCAN force constants, by finite differences, in our DFT code, 4 runs (153 atoms): 127 to 151 s each on one H200."]}